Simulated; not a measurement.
{"material": "P6₃/mcm Sc₅Si₃(10-10) on R-3m AgScO₂(0001)", "family": "metals on semiconductors and insulators", "design": {"substrate": "AgScO2", "film": "Sc5Si3", "fit": 1}, "method": "One abrupt interface between two stoichiometric slabs in vacuum, at 0 K, with the film strained to the substrate. Indices are on the axes of each space group's standard setting. Each crystal was relaxed beforehand in r²SCAN+rVV10 in VASP. The learned potential PET-MAD ranked its faces and endings, and with D3 chose the arrangement, and but for magnetic metals and some other magnets set the film's thinning and inner displacements and each slab's far face, which DFT holds as they are. r²SCAN+rVV10 in our DFT code (PAW, 480 eV, dipole correction) relaxed up to 6 Å on each side of the interface, and the same atoms of each slab alone, for up to three pairs of endings. The values are those of the pair with the highest work of separation less the cost of its two cuts, which is the potential's less what the bare slabs gain in DFT. Band edges are those of the unstrained bulk crystals in HSE06, plus any spin–orbit shift from r²SCAN in VASP, lined up by the atoms' potentials in each slab's middle, and followed to the interface along any field there.", "check_against_measurements": {"summary": "The barriers were compared with published measurements on 249 pairs, whatever face was measured and with a pair's two barriers related by its measured gap, and were 0.45 eV off for electrons and 0.53 for holes (root mean square), with the largest misses on wide gaps. Their differences between two substrates under one metal beat predicting none, though for electrons only narrowly without the gaps of over 5 eV, but those between two metals on one substrate didn't: they were 0.44 eV off against 0.38, though 70% of those measured at 0.2 eV or more had the right sign. The works were compared with those of 62 pairs, mostly from liquid drops on ceramics or glass and then raised by 28% (the median by which the solid metals' calculated surface energies exceed their liquids' measured surface tensions), and were 0.76 J/m² too high on average, most of all on nitrides, SiC and diamond, and their differences were worse than predicting none (1.04 against 0.54 J/m²). The dipole is unchecked. Where two metals' barriers were calculated to differ by 0.65 eV or more, the measured difference was typically a third of that, so a ranking of metals is the calculation's, and may not hold in real contacts. The 25 electron barriers that were calculated at 0.6 eV or less, with 1.5 eV or more for holes, were 0.5 eV too low on average. About a fifth of the library was added after this comparison: most of its magnets, ordered alloys and semimetals, every crystal of over 24 atoms, and those with Pr, Nd or a noble gas. Eleven electron barriers with those metals, seven of them Cr's, were then 0.77 eV off, or 0.43 without Cr on BN, which was 2.2 eV too low. Three more were stopped unfinished.", "properties": {"electron barrier": {"bar": "missed, with an error in a change of substrate of 0.63 eV, against a bar of 0.40 and 1.31 for predicting no change", "least_change_taken_as_resolved": "0.65 eV"}, "hole barrier": {"bar": "missed, with an error in a change of substrate of 0.80 eV, against a bar of 0.40 and 1.71 for predicting no change", "least_change_taken_as_resolved": "0.8 eV"}}, "failed": {"a barrier's change between two metals on one substrate": "an error of 0.44 eV, against a bar of 0.40 and 0.38 for predicting no change", "work of separation": "an error in a change of 1.04 J/m², against a bar of 0.45 and 0.54 for predicting no change"}}, "known_limit": "Against measurements of liquid metals on crystals with a gap, this method's works of separation did worse than predicting no change. They are those of ideal, clean faces, and can be many times the measured ones, above all on diamond, SiC and nitrides. Our DFT code often warns that a k-mesh, which is shifted off Γ, lacks the crystal's symmetry. For 107 bulk crystals with that warning, the HSE06 gaps were within 0.1 eV of VASP's. Its effect on the slabs is untested.", "warnings": ["Nothing tests how far the two crystals would react in time, or whether this interface could be grown. Other faces, endings or oxygen contents can give very different values."], "caution": "Some of these results are doubtful; see the notes after them.", "substrate": {"formula": "AgScO2", "space_group": "R-3m", "lattice_lengths_A": [3.199, 3.199, 18.572], "face": "(0001)", "cells_in_the_ending": 2, "outer_planes_before_relaxing": "Ag, O₂ at 2.1 Å", "on_the_relaxed_bare_face": "each element's outermost atom lies at a depth of 0.0 Å for Ag, 1.4 Å for O and 2.4 Å for Sc", "hse06_gap_eV": 3.52, "r2scan_rvv10_gap_without_spin_orbit_coupling_eV": 2.52, "spin_orbit_coupling_included": true, "bare_ionisation_energy_eV": 4.56, "bare_electron_affinity_eV": 1.04}, "film": {"formula": "Sc5Si3", "space_group": "P6_3/mcm", "lattice_lengths_A": [7.882, 7.882, 5.826], "face": "(10-10)", "cells_in_the_ending": 1, "outer_planes_before_relaxing": "Sc₂Si₂, Sc₂ at 1.6 Å, Sc₂ at 2.3 Å, Si₂ at 2.7 Å", "on_the_relaxed_bare_face": "each element's outermost atom lies at a depth of 0.0 Å for Sc and 0.1 Å for Si", "note": "The lattice lengths are the unstrained crystal's, and the bare levels the strained film's.", "bare_work_function_eV": 3.34}, "fit": "2 cells of Sc₅Si₃(10-10) on 10 of AgScO₂(0001), with [0001] along [1-100], in 88.6 Å² and 184 atoms; the film is strained by +1.5% and −4.9% in the plane and +0.5% along its normal", "values": {"electron_barrier_eV": 1.08, "hole_barrier_eV": 2.44, "work_of_separation_J_per_m2": 3.07, "shortest_distance_across_A": 1.96, "interface_dipole_eV": 1.22}, "standard_errors": {"work_of_separation_J_per_m2": 0.05, "electron_barrier_eV": 0.41, "hole_barrier_eV": 0.41, "interface_dipole_eV": 0.3, "shortest_distance_across_A": 0.04}, "definitions": {"electron_barrier_eV": "The substrate's conduction edge less the Fermi level.", "hole_barrier_eV": "The Fermi level less the substrate's valence edge.", "work_of_separation_J_per_m2": "The energy to part the interface into two relaxed slabs, with the film still strained.", "shortest_distance_across_A": "The shortest distance between an atom of the substrate and one of the film.", "interface_dipole_eV": "How far joining raises the film's levels against the substrate's, from where a common vacuum level puts them.", "standard_errors": "Rough allowances for tied endings, a field in a slab, charge in r²SCAN's bands or a semimetal's gap on the k-mesh. They aren't statistical, and leave out the method's own error."}, "search": ["the learned potential PET-MAD, with D3's dispersion, relaxed 30 placings of 3 pairs of endings, and has a work of separation of 3.18 J/m² for this one", "AgScO₂(0001) is made neutral by a partly filled outer plane, and ends, before relaxing and in 2 cells of its face, in Ag, O₂ at 2.1 Å", "Sc₅Si₃ ends, before relaxing and in one cell of its face, in Sc₂Si₂, Sc₂ at 1.6 Å, Sc₂ at 2.3 Å, Si₂ at 2.7 Å"], "other_endings": ["in the same DFT with Sc₅Si₃ ending in Sc₂, Sc₂ at 0.6 Å, Si₂ at 1.0 Å, Si₂ at 2.5 Å, which ranks 0.12 J/m² behind: electron barrier 0.28 eV, hole barrier 3.24 eV, dipole +1.80 eV and work of separation 2.98 J/m², with a bare work function of 3.11 eV for Sc₅Si₃ and Sc–O nearest across (its joined cell's furthest atom, of Ag, moved 2.90 Å; less sure, for a field in a slab, states deep in a bare slab's gap, a rearranged joined cell, a rearranged bare slab and the start of a reaction or of mixing)", "another pair of endings ties with the first, in this ranking or in the potential's alone, so its values could have come first"], "bonding": "shortest distance across 1.96 Å (Sc–O, the film's atom first); contacts within 1.17 times their covalent radii and 0.7 Å of both atoms' shortest: Sc–O 4.5 per nm² at 1.96–2.01 Å, Si–Ag 7.9 per nm² at 2.41–2.64 Å, Sc–Ag 4.5 per nm² at 2.64–3.04 Å", "structure": {"cell_A": [[-4.799, -2.771, 0.0], [7.998, -13.854, 0.0], [0.0, 0.0, 44.8]], "symbols": "Ag O O Sc Sc O O Ag Ag O O Sc Sc O O Ag Ag O O Sc Sc O O Ag Ag O O Sc Sc O O Ag Ag O O Sc Sc O O Ag Ag O O Sc Sc O O Ag Ag O O Sc Sc O O Ag Ag O O Sc Sc O O Ag Ag O O Sc Sc O O Ag Ag O O Sc Sc O O Ag Ag O O Sc Sc O O Ag Ag O O Sc Sc O O Ag Ag O O Sc Sc O O Ag Ag O O Sc Sc O O Ag Ag O O Sc Sc O O Ag Sc Sc Sc Sc Si Si Si Si Sc Sc Sc Sc Sc Sc Si Si Sc Sc Sc Sc Si Si Si Si Sc Sc Sc Sc Sc Sc Si Si Sc Sc Sc Sc Si Si Si Si Sc Sc Sc Sc Sc Sc Si Si Sc Sc Sc Sc Si Si Si Si Sc Sc Sc Sc Sc Sc Si Si", "substrate_atoms": 120, "positions_from_the_learned_potential_A": [[1.7, -11.94, 7.12], [3.19, -11.08, 8.59], [0.01, -11.07, 8.51], [4.78, -10.16, 9.52], [1.62, -10.14, 9.65], [1.57, -12.02, 10.61], [3.22, -9.22, 10.6], [3.2, -9.24, 12.66], [1.6, -12.01, 12.66], [3.2, -9.24, 14.73], [1.6, -12.01, 14.73], [4.8, -8.31, 15.76], [3.2, -11.08, 15.76], [1.6, -10.16, 16.79], [4.8, -10.16, 16.79], [4.8, -10.16, 18.86], [1.6, -10.16, 18.86], [4.79, -10.1, 20.92], [1.54, -10.14, 20.95], [1.63, -12.02, 21.88], [3.16, -9.25, 21.91], [3.2, -11.08, 22.83], [4.81, -8.34, 23.23], [3.26, -11.05, 25.01], [0.1, -9.17, 7.12], [1.59, -8.31, 8.59], [-1.59, -8.3, 8.51], [3.18, -7.39, 9.52], [0.02, -7.37, 9.65], [-0.03, -9.25, 10.61], [1.62, -6.45, 10.6], [1.6, -6.47, 12.66], [0.0, -9.24, 12.66], [1.6, -6.47, 14.73], [-0.0, -9.24, 14.73], [3.2, -5.54, 15.76], [1.6, -8.31, 15.76], [0.0, -7.39, 16.79], [3.2, -7.39, 16.79], [3.2, -7.39, 18.86], [0.0, -7.39, 18.86], [3.26, -7.4, 20.93], [-0.06, -7.36, 20.96], [-0.0, -9.2, 22.02], [1.63, -6.48, 21.8], [1.61, -8.25, 22.9], [3.14, -5.58, 22.94], [2.7, -7.22, 24.58], [-1.5, -6.4, 7.12], [-0.01, -5.54, 8.59], [-3.19, -5.53, 8.51], [1.58, -4.62, 9.52], [-1.58, -4.6, 9.65], [-1.63, -6.48, 10.61], [0.02, -3.68, 10.6], [0.0, -3.69, 12.66], [-1.6, -6.47, 12.66], [-0.0, -3.69, 14.73], [-1.6, -6.47, 14.73], [1.6, -2.77, 15.76], [0.0, -5.54, 15.76], [-1.6, -4.62, 16.79], [1.6, -4.62, 16.79], [1.6, -4.62, 18.86], [-1.6, -4.62, 18.86], [1.58, -4.56, 20.97], [-1.58, -4.69, 20.99], [-1.61, -6.51, 22.05], [-0.03, -3.7, 21.91], [0.02, -5.65, 23.22], [-3.21, -5.46, 23.25], [-0.92, -3.68, 24.83], [-3.1, -3.63, 7.12], [-1.61, -2.77, 8.59], [3.21, -16.61, 8.51], [-0.02, -1.85, 9.52], [4.82, -15.68, 9.65], [-3.23, -3.71, 10.61], [6.42, -14.76, 10.6], [-1.6, -0.92, 12.66], [-3.2, -3.69, 12.66], [-1.6, -0.92, 14.73], [-3.2, -3.69, 14.73], [0.0, -0.0, 15.76], [-1.6, -2.77, 15.76], [-3.2, -1.85, 16.79], [0.0, -1.85, 16.79], [0.0, -1.85, 18.86], [-3.2, -1.85, 18.86], [0.06, -1.91, 20.92], [4.77, -15.68, 20.94], [-3.19, -3.66, 21.92], [-1.57, -0.94, 21.81], [-1.58, -2.76, 22.86], [-0.01, -0.07, 22.9], [-0.9, -0.86, 24.78], [3.3, -14.71, 7.12], [4.79, -13.85, 8.59], [1.61, -13.84, 8.51], [6.38, -12.93, 9.52], [3.22, -12.91, 9.65], [3.17, -14.79, 10.61], [4.82, -11.99, 10.6], [4.8, -12.01, 12.66], [3.2, -14.78, 12.66], [4.8, -12.01, 14.73], [3.2, -14.78, 14.73], [6.4, -11.08, 15.76], [4.8, -13.85, 15.76], [3.2, -12.93, 16.79], [6.4, -12.93, 16.79], [6.4, -12.93, 18.86], [3.2, -12.93, 18.86], [6.39, -12.94, 20.92], [3.23, -12.98, 20.93], [3.17, -14.8, 21.99], [4.79, -11.97, 21.88], [4.79, -13.8, 23.17], [6.39, -11.08, 22.85], [1.55, -13.74, 25.02], [-2.21, -7.09, 37.68], [-0.9, -3.84, 37.68], [2.84, -7.54, 37.17], [0.44, -8.93, 37.16], [0.42, -6.11, 37.0], [-3.53, -4.83, 37.01], [-1.54, -8.27, 35.32], [-1.58, -2.66, 35.33], [0.84, -4.08, 34.96], [-1.56, -5.46, 34.96], [1.15, -7.38, 34.33], [-4.26, -3.55, 34.34], [-1.73, -7.94, 32.68], [-1.38, -3.0, 32.68], [-3.19, -5.41, 32.68], [0.08, -5.52, 32.68], [-4.27, -3.54, 31.01], [1.15, -7.4, 31.01], [0.85, -4.09, 30.4], [-1.56, -5.47, 30.34], [-1.51, -2.65, 30.02], [-1.59, -8.28, 30.01], [-3.56, -4.87, 28.39], [0.44, -6.1, 28.38], [6.82, -14.51, 27.89], [4.4, -15.85, 28.41], [-0.9, -3.92, 27.52], [-2.22, -7.06, 27.5], [-3.3, -5.04, 25.2], [0.22, -6.18, 25.16], [-0.64, -8.66, 26.0], [-2.57, -2.24, 26.02], [1.79, -14.02, 37.68], [3.1, -10.77, 37.68], [6.84, -14.47, 37.17], [4.44, -15.86, 37.16], [4.42, -13.03, 37.0], [0.47, -11.75, 37.01], [2.46, -15.2, 35.32], [2.42, -9.59, 35.33], [4.84, -11.01, 34.96], [2.44, -12.39, 34.96], [5.15, -14.31, 34.33], [-0.26, -10.48, 34.34], [2.27, -14.87, 32.68], [2.62, -9.92, 32.68], [0.81, -12.34, 32.68], [4.08, -12.45, 32.68], [-0.27, -10.46, 31.01], [5.15, -14.33, 31.01], [4.84, -11.0, 30.44], [2.44, -12.38, 30.37], [2.5, -9.55, 30.04], [7.17, -12.46, 30.05], [0.42, -11.73, 28.47], [4.45, -13.04, 28.48], [2.85, -7.49, 27.9], [0.49, -8.94, 28.37], [3.14, -10.81, 27.61], [1.73, -13.94, 27.64], [0.27, -11.28, 25.22], [4.61, -13.51, 25.14], [3.09, -15.59, 26.05], [1.78, -9.08, 25.97]], "relaxed_positions_A": [[1.7, -11.94, 7.12], [3.19, -11.08, 8.59], [0.01, -11.07, 8.51], [4.78, -10.16, 9.52], [1.62, -10.14, 9.65], [1.57, -12.02, 10.61], [3.22, -9.22, 10.6], [3.2, -9.24, 12.66], [1.6, -12.01, 12.66], [3.2, -9.24, 14.73], [1.6, -12.01, 14.73], [4.8, -8.31, 15.76], [3.2, -11.08, 15.76], [1.6, -10.16, 16.79], [4.8, -10.16, 16.79], [4.8, -10.16, 18.86], [1.6, -10.16, 18.86], [4.8, -10.12, 20.91], [1.56, -10.17, 20.94], [1.64, -12.04, 21.91], [3.18, -9.27, 21.94], [3.21, -11.11, 22.84], [4.82, -8.35, 23.21], [3.23, -11.05, 25.04], [0.1, -9.17, 7.12], [1.59, -8.31, 8.59], [-1.59, -8.3, 8.51], [3.18, -7.39, 9.52], [0.02, -7.37, 9.65], [-0.03, -9.25, 10.61], [1.62, -6.45, 10.6], [1.6, -6.47, 12.66], [0.0, -9.24, 12.66], [1.6, -6.47, 14.73], [0.0, -9.24, 14.73], [3.2, -5.54, 15.76], [1.6, -8.31, 15.76], [0.0, -7.39, 16.79], [3.2, -7.39, 16.79], [3.2, -7.39, 18.86], [0.0, -7.39, 18.86], [3.28, -7.42, 20.92], [-0.04, -7.4, 20.93], [0.02, -9.23, 22.04], [1.64, -6.51, 21.8], [1.63, -8.27, 22.9], [3.15, -5.6, 22.92], [2.63, -7.15, 24.67], [-1.5, -6.4, 7.12], [-0.01, -5.54, 8.59], [-3.19, -5.53, 8.51], [1.58, -4.62, 9.52], [-1.58, -4.6, 9.65], [-1.63, -6.48, 10.61], [0.02, -3.68, 10.6], [0.0, -3.69, 12.66], [-1.6, -6.47, 12.66], [0.0, -3.69, 14.73], [-1.6, -6.47, 14.73], [1.6, -2.77, 15.76], [0.0, -5.54, 15.76], [-1.6, -4.62, 16.79], [1.6, -4.62, 16.79], [1.6, -4.62, 18.86], [-1.6, -4.62, 18.86], [1.57, -4.59, 20.95], [-1.56, -4.71, 20.96], [-1.6, -6.55, 22.0], [-0.02, -3.74, 21.97], [0.02, -5.68, 23.16], [-3.17, -5.5, 23.16], [-0.86, -3.54, 24.97], [-3.1, -3.63, 7.12], [-1.61, -2.77, 8.59], [3.21, -16.61, 8.51], [-0.02, -1.85, 9.52], [4.82, -15.68, 9.65], [-3.23, -3.71, 10.61], [6.42, -14.76, 10.6], [-1.6, -0.92, 12.66], [-3.2, -3.69, 12.66], [-1.6, -0.92, 14.73], [-3.2, -3.69, 14.73], [0.0, 0.0, 15.76], [-1.6, -2.77, 15.76], [-3.2, -1.85, 16.79], [0.0, -1.85, 16.79], [0.0, -1.85, 18.86], [-3.2, -1.85, 18.86], [0.04, -1.93, 20.92], [4.79, -15.69, 20.93], [-3.18, -3.68, 21.88], [-1.57, -0.97, 21.9], [-1.59, -2.81, 22.88], [0.01, -0.09, 22.92], [-0.82, -0.8, 24.9], [3.3, -14.71, 7.12], [4.79, -13.85, 8.59], [1.61, -13.84, 8.51], [6.38, -12.93, 9.52], [3.22, -12.91, 9.65], [3.17, -14.79, 10.61], [4.82, -11.99, 10.6], [4.8, -12.01, 12.66], [3.2, -14.78, 12.66], [4.8, -12.01, 14.73], [3.2, -14.78, 14.73], [6.4, -11.08, 15.76], [4.8, -13.85, 15.76], [3.2, -12.93, 16.79], [6.4, -12.93, 16.79], [6.4, -12.93, 18.86], [3.2, -12.93, 18.86], [6.41, -12.98, 20.92], [3.23, -13.0, 20.92], [3.18, -14.82, 22.01], [4.8, -11.99, 21.87], [4.79, -13.8, 23.15], [6.39, -11.11, 22.86], [1.56, -13.68, 25.04], [-2.24, -7.04, 37.76], [-0.92, -3.8, 37.77], [2.82, -7.5, 37.25], [0.42, -8.89, 37.24], [0.39, -6.06, 37.09], [-3.55, -4.78, 37.09], [-1.56, -8.23, 35.41], [-1.6, -2.61, 35.41], [0.82, -4.03, 35.05], [-1.58, -5.42, 35.04], [1.13, -7.34, 34.42], [-4.28, -3.51, 34.42], [-1.76, -7.89, 32.76], [-1.41, -2.95, 32.76], [-3.22, -5.37, 32.76], [0.06, -5.48, 32.76], [-4.29, -3.49, 31.09], [1.13, -7.36, 31.09], [0.82, -4.04, 30.52], [-1.57, -5.43, 30.38], [-1.51, -2.6, 30.07], [-1.64, -8.26, 30.06], [-3.6, -4.84, 28.49], [0.45, -6.05, 28.49], [6.83, -14.48, 27.9], [4.38, -15.77, 28.5], [-0.92, -3.91, 27.61], [-2.24, -6.99, 27.57], [-3.19, -5.05, 25.07], [0.14, -6.1, 25.11], [-0.61, -8.59, 26.03], [-2.64, -2.2, 26.06], [1.76, -13.97, 37.76], [3.08, -10.72, 37.77], [6.82, -14.42, 37.25], [4.42, -15.81, 37.24], [4.39, -12.99, 37.09], [0.45, -11.71, 37.09], [2.44, -15.15, 35.41], [2.4, -9.54, 35.41], [4.82, -10.96, 35.05], [2.42, -12.35, 35.04], [5.13, -14.26, 34.42], [-0.28, -10.43, 34.42], [2.24, -14.82, 32.76], [2.59, -9.88, 32.76], [0.78, -12.29, 32.76], [4.06, -12.4, 32.76], [-0.29, -10.42, 31.09], [5.13, -14.28, 31.09], [4.82, -10.96, 30.54], [2.42, -12.35, 30.4], [2.52, -9.49, 30.08], [7.1, -12.43, 30.09], [0.35, -11.69, 28.57], [4.47, -12.98, 28.59], [2.81, -7.45, 27.89], [0.47, -8.92, 28.46], [3.13, -10.81, 27.67], [1.67, -13.84, 27.7], [0.21, -11.27, 25.21], [4.65, -13.47, 25.11], [3.08, -15.46, 26.11], [1.74, -9.09, 26.01]], "largest_force_eV_per_A": 0.053}, "notes_on_the_results": {"warnings": ["The slab of AgScO₂ carries a field, by which its levels are put 0.50 eV lower at the interface than in its middle. The values are less sure for that.", "Alone, the slab of AgScO₂ has states deep in its gap, as a face that isn't fully reconstructed does. Its bare levels, the dipole and the work may therefore be far from a real surface's, and so may the line-up where the crystals hardly bond.", "The joined cell has rearranged, moving an atom of Ag in AgScO₂ by 3.3 Å, and another search could end elsewhere.", "The crystals have begun to react or mix, and the values include that. These atoms have lost at least half of their shortest bonds to their own crystal, and are bonded to the other: 1 Sc of Sc₅Si₃ (from Si to O).", "Alone, the slab of AgScO₂ has rearranged, moving an atom of Ag by 1.8 Å. Its bare levels are that slab's, and the work is measured against it."]}, "run_times": ["structure search with the learned potential PET-MAD and D3 (184 atoms): 733 s on 16 vCPUs (Intel Xeon).", "r²SCAN+rVV10 potentials and edges of a bulk crystal in our DFT code (4 atoms): 5 s on 16 vCPUs (AMD EPYC).", "HSE06 band edges of a bulk crystal in our DFT code (4 atoms): 9 s on 16 vCPUs (AMD EPYC).", "r²SCAN+rVV10 relaxation of a slab in our DFT code, 5 runs (64 to 184 atoms): 84 to 1,959 s each on 16 vCPUs (Intel Xeon).", "r²SCAN+rVV10 single point of a slab in our DFT code, 5 runs (64 to 184 atoms): 75 to 1,561 s each on 16 vCPUs (Intel Xeon)."]}